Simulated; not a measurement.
{"property": "ideal tensile strength", "host": "CuI", "host_structure": "zinc-blende", "load": "tension along [1 1 1]", "series": ["Ideal strengths of zinc-blende CuI", "The ideal strength of zinc-blende crystals in tension along [1 1 1]"], "definition": "The crystal is stretched along [1 1 1], which is z, with its atoms and the other five stresses relaxed. The x axis is along [1 -1 0]. The ideal strength is the first peak of the true stress against the engineering strain, along a path that keeps the cell's periodicity and the symmetry that the load leaves. It is an upper bound for a crystal with no defects, and real ones usually fail far below it.", "method": "r²SCAN, PBEsol and RPBE each relaxed the crystal and followed its own path, in VASP 6.6.1 (a patched build), in a cell of 2 atoms with 4,096 k-points and Gaussian smearing of 0.1 eV. All values are from plane waves to 600 eV and the PAW datasets Cu_GW and I. Stresses were corrected for the basis's Pulay stress. An optimiser of ours relaxed whatever the load's symmetry leaves free, until what was left should change the stress by about 1% or 0.02 GPa, though a point, even the peak, can be some 6% high where the crystal is about to give way. The highest point was then nudged, within that symmetry, and relaxed again more tightly. A fall of under 2% or 0.03 GPa isn't counted as a peak. The peak is the highest calculated point, so its strain can be off by half a step, and its stress can be about 2% low. HSE06 is a single point at r²SCAN's peak, on 125 k-points. Its stress is the slope of its energy along that path, with r²SCAN's change to the finer mesh added, so it only estimates its own peak. The runs had no spin. r²SCAN's path was tested near its highest stress, and further back if it was unstable there. The test took the phonons by finite displacements (Phonopy), at the 16 wavevectors of a supercell of 32 atoms with 54 k-points, and long waves in every direction from the elastic constants under that stress. It misses instabilities at other wavevectors, and any that has healed by that strain. Wavevectors are in the conventional cell's reciprocal vectors. Gaps are those on the k-mesh. There is no spin–orbit coupling, zero-point motion or temperature.", "known_errors": "On the cases calculated so far, the main method missed its check against published measurements, most of them taken from abstracts or at second hand: the limit in tension should be at least the strength of the best whiskers, nanowires and sheets, and was 2.4 times that at the median of 31 axes. But it was over 10% below in 5, mostly fcc metals along [1 1 0], whose measurements are themselves doubtful. Over all, the order was right in 84% of the pairs whose measurements differ by over 30%. In a sample of cases, a finer k-mesh with less smearing moved most peaks by under 1%, but several metals' by up to 7%. Where a curve pauses, the mesh can also decide whether that pause counts as the first peak, and so change the value severalfold. Single points in a second code, our DFT code, on the same structures gave most peak stresses within 2%, and all over 1 GPa within 6%. Where PBEsol's peak was estimated in the same way as HSE06's, as a test, it missed that functional's own by 1% at the median, but by over 10% in a few cases.", "doubts": ["Some of these results are doubtful; see the notes after them."], "peak_stress_GPa": {"r2SCAN": 6.95, "PBEsol": 8.49, "RPBE": 3.27, "HSE06": 5.53}, "agreement": "The methods span 5.22 GPa, or 86% of their mean size.", "strain_at_the_peak_percent": {"r2SCAN": 13.8, "PBEsol": 15.6, "RPBE": 8.1}, "how_the_path_ends": {"r2SCAN, PBEsol and RPBE": "The stress passes through a smooth peak."}, "earlier_instability": "In r²SCAN no tested phonon or long wave is clearly unstable at a strain of 13.8%, where the stress is 100% of its highest.", "peak_stress_over_modulus_under_this_load_r2SCAN": 0.117, "unstrained_crystal": {"space_group": "F-43m (216)", "conventional_cell_to_which_the_indices_refer": {"r2SCAN": {"a_ang": 6.013}, "PBEsol": {"a_ang": 5.939}, "RPBE": {"a_ang": 6.19}}, "modulus_under_this_load_from_the_elastic_constants_r2SCAN_GPa": 59, "the_same_from_a_parabola_through_the_path's_first_three_points_r2SCAN_GPa": 61, "structure_r2SCAN": {"cell_ang": [[-2.126, -1.227, 3.472], [2.126, -1.227, 3.472], [0.0, 2.455, 3.472]], "atoms_ang": ["Cu 0.000 0.000 0.000", "I 0.000 0.000 2.604"]}}, "path_r2SCAN": {"columns": ["strain_percent", "stress_GPa", "energy_meV_per_atom", "volume_change_percent", "strain_along_x_percent", "strain_along_y_percent", "the_Cu–I_bond_that_stretches_most_ang", "gap_eV"], "rows": ["0.0 | -0.01 | 0.0 | 0.0 | 0.0 | 0.0 | 2.604 | 1.68", "1.0 | 0.59 | 0.5 | 0.5 | -0.3 | -0.3 | 2.61 | 1.65", "2.5 | 1.45 | 3.0 | 1.1 | -0.7 | -0.7 | 2.619 | 1.62", "5.0 | 2.88 | 12.0 | 2.3 | -1.3 | -1.3 | 2.639 | 1.53", "7.5 | 4.29 | 26.7 | 3.5 | -1.9 | -1.9 | 2.667 | 1.42", "10.0 | 5.55 | 46.3 | 4.8 | -2.4 | -2.4 | 2.698 | 1.3", "12.5 | 6.66 | 70.8 | 6.4 | -2.8 | -2.8 | 2.748 | 1.17", "13.8 | 6.95 | 84.4 | 7.7 | -2.7 | -2.7 | 2.815 | 1.11", "14.4 | 6.93 | 91.3 | 8.5 | -2.6 | -2.6 | 2.86 | 1.1", "15.0 | 2.02 | 89.3 | 17.1 | 0.9 | 0.9 | 3.483 | 1.56"]}, "tests_of_stability_r2SCAN": {"columns": ["strain_percent", "lowest_phonon", "stiffness_of_the_softest_long_wave_GPa"], "rows": ["13.8 | 1.05 THz at q = (0, 0.5, -0.5) | 5.6"]}, "path_PBEsol_strain_percent_and_stress_GPa": "0.0 0.01; 1.0 0.63; 2.5 1.53; 5.0 3.09; 7.5 4.57; 10.0 6.0; 12.5 7.29; 15.0 8.4; 15.6 8.49; 16.2 8.38; 16.6 2.84; 16.9 2.61; 17.5 2.23", "path_RPBE_strain_percent_and_stress_GPa": "0.0 0.0; 1.0 0.47; 2.5 1.19; 5.0 2.31; 6.2 2.8; 7.5 3.2; 8.1 3.27; 8.4 3.23; 8.8 1.41; 10.0 0.15", "at_the_highest_stress_r2SCAN": {"space_group": "R3m (160)", "stresses_xx_yy_zz_yz_xz_xy_GPa_tension_positive": [0.0, 0.0, 6.95, 0.0, 0.0, 0.0], "bonds_in_the_cell_with_their_lengths_unstrained_and_here_ang": ["1 Cu–I: 2.60 to 2.81", "3 Cu–I: 2.60 to 2.64"], "structure": {"cell_ang": [[-2.068, -1.194, 3.949], [2.068, -1.194, 3.949], [0.0, 2.388, 3.949]], "atoms_ang": ["Cu 0.000 0.000 0.074", "I 0.000 0.000 2.888"]}}, "gaps_there_on_HSE06's_mesh_eV": {"HSE06": 2.11, "r2SCAN": 1.11}, "notes_on_the_results": {"doubts": ["The functionals peak at very different strains, so they may not fail in the same way."]}, "run_times": ["r²SCAN relaxation of the crystal, in VASP (2 atoms): 203 s on 16 vCPUs (AMD EPYC).", "r²SCAN relaxations along the path, in VASP (2 atoms): 1,213 s on 16 vCPUs (AMD EPYC).", "HSE06 single point at the peak, in VASP (2 atoms): 188 s on 32 vCPUs (AMD EPYC).", "r²SCAN single point at the peak, in VASP (2 atoms): 20 s on 16 vCPUs (AMD EPYC).", "r²SCAN phonons and stiffness of the unstrained crystal, in VASP (32 atoms): 3,967 s on 32 vCPUs (AMD EPYC).", "r²SCAN phonons and stiffness of the strained crystal, in VASP (32 atoms): 4,000 s on 32 vCPUs (AMD EPYC).", "PBEsol relaxation of the crystal, in VASP (2 atoms): 26 s on 16 vCPUs (AMD EPYC).", "PBEsol relaxations along the path, in VASP (2 atoms): 1,142 s on 16 vCPUs (AMD EPYC).", "RPBE relaxation of the crystal, in VASP (2 atoms): 40 s on 16 vCPUs (AMD EPYC).", "RPBE relaxations along the path, in VASP (2 atoms): 1,062 s on 16 vCPUs (AMD EPYC)."]}